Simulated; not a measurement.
{"formula": "LiCe(CN2)2", "space_group": "P2_1/m", "property": "magnetic ground state among collinear orders", "method": {"name": "r²SCAN", "program": "dft", "known_error": "On compounds of Ce, Yb and the actinides in our tests, it told rightly whether a magnet has a net moment or is an antiferromagnet in 29 of 41, and gave moments to 30 of 43 that have no magnetic order. Its competing phases and elements may have used any of our builds. Put on one zero, their energies agreed within 0.13 meV per atom in nine of ten, but about one magnetic run in fifty ended in another state."}, "notes": ["The moments are spins alone, and a site's is that within a sphere whose radius is about 0.4 of its atom's shortest bond.", "r²SCAN leaves the 4f electron of trivalent Ce at the Fermi level, which can make an insulator a metal. A partly filled 4f shell has several states in r²SCAN, and a calculation can end in one that is up to 0.1 eV per atom above the lowest.", "The moment on Ce is the spin alone, without the orbital moment, which opposes the spin and is usually larger."], "caution": "Some of these results are doubtful; see the notes after them.", "structure": {"cell": {"a": 5.421, "b": 3.719, "c": 10.104, "beta": 100.9}, "sites": [["Li", "2e", 0.0908, 0.25, 0.3541], ["Ce", "2e", 0.5234, 0.25, 0.8071], ["C", "2e", 0.7175, 0.25, 0.4715], ["C", "2e", 0.9233, 0.25, 0.1096], ["N", "2e", 0.1478, 0.25, 0.1585], ["N", "2e", 0.6962, 0.25, 0.0661], ["N", "2e", 0.7012, 0.25, 0.3474], ["N", "2e", 0.7465, 0.25, 0.5939]], "relaxed_in": "r²SCAN", "starting_structure": "a guess, made by putting other elements into another crystal's structure, and relaxing or resizing it with learned potentials"}, "values": {"magnetic_order": "antiferromagnetic", "kind_of_order_is_decided_in_this_method": false, "net_moment_μB_per_formula_unit": 0.0, "site_moments_μB": {"Ce": [0.95, -0.95]}, "list_of_orders": [{"order": "spins opposed in half of the Ce–Ce pairs at 3.69 Å, 3/4 at 4.35 Å, none at 5.45 Å and 3/4 at 6.43 Å", "energy_meV_per_magnetic_atom": -114}, {"order": "the ground state's order (spins opposed in all of the Ce–Ce pairs at 3.69 Å, half at 4.35 Å, none at 5.45 Å and half at 6.43 Å)", "energy_meV_per_magnetic_atom": -113}, {"order": "spins opposed in all of the Ce–Ce pairs at 3.69 Å, half at 4.35 Å, all at 5.45 Å and half at 6.43 Å", "energy_meV_per_magnetic_atom": -113}, {"order": "spins opposed in none of the Ce–Ce pairs at 3.69 Å, all at 4.35 Å, none at 5.45 Å and all at 6.43 Å", "energy_meV_per_magnetic_atom": -93}, {"order": "parallel spins", "energy_meV_per_magnetic_atom": 0}]}, "ground_state": {"method": "r²SCAN", "program": "dft", "energy_above_hull_meV_per_atom": 0}, "notes_on_the_results": {"notes": ["By their coarse meshes of k-points, the list's energies can be several meV off.", "The magnetic order is undecided, since the states that were compared may fill their orbitals differently. The values are for the one that ends lowest. Spins are opposed in all of the Ce–Ce pairs at 3.72 Å and in half at 4.37 Å. The spins form (010) layers 1.9 Å apart, two up and two down.", "No state is clearly lower than this one, of those found from 12 collinear starts. The list's distances and energies, per Ce, are from rougher runs with fewer k-points, on the structure relaxed from parallel spins. With the two compared states relaxed and with the full k-points, this state lies 118 meV per Ce below parallel spins. The list leaves out further states, from +0.4 up.", "In our runs on such 4f spins, the parallel order and the best opposed one mostly lie within a few meV, so a difference this large probably comes from another filling of the 4f orbitals. So the order is in doubt.", "In its magnetic order, a distortion strains the crystal by up to 0.4% and shifts atoms by up to 0.02 Å, which is averaged out in the structure that is given. Before that averaging, Ce has 8 N at 2.55 to 2.68 Å.", "Beside the open 4f shell of trivalent Ce, the gap in r²SCAN usually opens at the 4f levels, and one of this size was typically a third of HSE06's in our tests."]}}